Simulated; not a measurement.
{"series": "Adsorption of OH on fluorinated SiO₂", "what_changes": "its form and face", "about": "These values are gathered from the members' own records, and the series may have further members that aren't given here. A pair of members is compared in the methods that have both. The methods disagree on it if two put it in opposite orders, each by more than any stated margin, and it's otherwise too close to tell if one is within that margin. Signs are counted likewise. A percentage is null where the mean size is within the margin. Agreement between methods doesn't show that they're right.", "quantities": [{"quantity": "adsorption energy, in eV", "methods_and_checks": ["Plane-wave PAW DFT, with one adsorbate in a periodic slab's cell. A learned potential proposed the poses, r²SCAN+rVV10 relaxed the best, and the other functionals took its lowest structure, which they relaxed again on metals and left as it was elsewhere, so another form may be lower in them. Each value is for the lowest structure found in which the adsorbate stays whole, counted from the clean slab and the free adsorbate, and is negative for binding. A member that reacted in every start, or in effect in its lowest structure, is missing. Reactions weren't searched for and no barrier was calculated, so a member with no remark on a lower product may be only metastable too. Members can also differ in their cell, as each one's coverage shows, and unlike surfaces in their slab's thickness and in how fully they're ended."], "members": [{"member": "α-quartz SiO₂(0001) with 9.7 F per nm²", "note": "0.7 per nm²; hydrogen-bonded; its class is unchecked against measurements", "r²SCAN+rVV10": -0.29, "rev-vdW-DF2": -0.22, "RPBE-D3": -0.15, "HSE06-D3": -0.19, "ωB97M-V": -0.23}, {"member": "α-cristobalite SiO₂(101) with 4.9 F per nm²", "note": "0.6 per nm²; no bond to the surface; its class is unchecked against measurements", "r²SCAN+rVV10": -0.29, "rev-vdW-DF2": -0.25, "RPBE-D3": -0.18, "HSE06-D3": -0.17, "ωB97M-V": -0.23}, {"member": "amorphous SiO₂ with 4.1 F per nm²", "note": "0.7 per nm²; O bonded to the surface's Si at 1.82 Å, reaching below the outermost atoms; counted from a metastable form of the clean slab; its class is unchecked against measurements", "r²SCAN+rVV10": -0.51, "rev-vdW-DF2": -0.64, "RPBE-D3": -0.33, "HSE06-D3": -0.23, "ωB97M-V": -0.16}], "agreement": {"margin": 0.05, "all methods": {"on_each_member's_sign": {"agree": 3, "disagree": 0}, "on_each_pair's_order": {"agree": 0, "disagree": 2, "too_close_to_tell": 1}}, "rev-vdW-DF2 against r²SCAN+rVV10": {"on_each_member's_sign": {"agree": 3, "disagree": 0}, "on_each_pair's_order": {"agree": 2, "disagree": 0, "too_close_to_tell": 1}, "mean_difference": -0.00667, "mean_absolute_difference_as_percent_of_the_mean_size": 22.0, "mean_absolute_difference_in_changes_between_members_as_percent_of_their_mean_size": 90.9}, "RPBE-D3 against r²SCAN+rVV10": {"on_each_member's_sign": {"agree": 3, "disagree": 0}, "on_each_pair's_order": {"agree": 2, "disagree": 0, "too_close_to_tell": 1}, "mean_difference": 0.143, "mean_absolute_difference_as_percent_of_the_mean_size": 39.4, "mean_absolute_difference_in_changes_between_members_as_percent_of_their_mean_size": 31.8}, "HSE06-D3 against r²SCAN+rVV10": {"on_each_member's_sign": {"agree": 3, "disagree": 0}, "on_each_pair's_order": {"agree": 1, "disagree": 0, "too_close_to_tell": 2}, "mean_difference": 0.167, "mean_absolute_difference_as_percent_of_the_mean_size": 45.9, "mean_absolute_difference_in_changes_between_members_as_percent_of_their_mean_size": 81.8}, "ωB97M-V against r²SCAN+rVV10": {"on_each_member's_sign": {"agree": 3, "disagree": 0}, "on_each_pair's_order": {"agree": 0, "disagree": 2, "too_close_to_tell": 1}, "mean_difference": 0.157, "mean_absolute_difference_as_percent_of_the_mean_size": 43.1, "mean_absolute_difference_in_changes_between_members_as_percent_of_their_mean_size": 131.8}}}]}